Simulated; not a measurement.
{"series": "Ordered monolayers: R–C≡CH → RCC* + ½ H₂; bare Ta(110); 3.72 molecules per nm²", "what_changes": "the tail", "about": "These values are gathered from the members' own records, and the series may have further members that aren't given here. A pair of members is compared in the methods that have both. The methods disagree on it if two put it in opposite orders, each by more than any stated margin, and it's otherwise too close to tell if one is within that margin. Signs are counted likewise. A percentage is null where the mean size is within the margin. Agreement between methods doesn't show that they're right.", "quantities": [{"quantity": "the energy of the equation, per molecule, in eV", "methods_and_checks": ["Plane-wave PAW DFT in VASP 6.6.1, at 0 K with no vibrations. rev-vdW-DF2 relaxed the structures, and r²SCAN+rVV10, optB88-vdW and BEEF-vdW are single points on those. These calculations missed our marks against measured monolayers, as their changes of work function are off by 69 to 87%, mostly too negative, and their energies are unchecked. A second, harder search of 55 random layers found a packing over 0.1 eV lower for 3 of them, by up to 0.3 eV (16%). It moved their changes of work function, which depend strongly on the packing, by about 0.14 eV (12%) on average, and by up to 1.6 eV."], "members": [{"member": "R = butyl", "rev-vdW-DF2": -4.2, "r²SCAN+rVV10": -4.63, "optB88-vdW": -4.15, "BEEF-vdW": -3.78}, {"member": "R = phenyl", "rev-vdW-DF2": -4.26, "r²SCAN+rVV10": -4.72, "optB88-vdW": -4.21, "BEEF-vdW": -3.79}, {"member": "R = octyl", "rev-vdW-DF2": -4.59, "r²SCAN+rVV10": -5.03, "optB88-vdW": -4.67, "BEEF-vdW": -4.09}, {"member": "R = 1H,1H,2H,2H-perfluorodecyl", "rev-vdW-DF2": -4.58, "r²SCAN+rVV10": -5.19, "optB88-vdW": -4.9, "BEEF-vdW": -4.38}, {"member": "R = dodecyl", "rev-vdW-DF2": -4.94, "r²SCAN+rVV10": -5.39, "optB88-vdW": -5.16, "BEEF-vdW": -4.35}, {"member": "R = octadecyl", "rev-vdW-DF2": -5.4, "r²SCAN+rVV10": -5.81, "optB88-vdW": -5.83, "BEEF-vdW": -4.82}], "agreement": {"margin": 0.1, "all methods": {"on_each_member's_sign": {"agree": 6, "disagree": 0}, "on_each_pair's_order": {"agree": 12, "disagree": 0, "too_close_to_tell": 3}}, "r²SCAN+rVV10 against rev-vdW-DF2": {"on_each_member's_sign": {"agree": 6, "disagree": 0}, "on_each_pair's_order": {"agree": 13, "disagree": 0, "too_close_to_tell": 2}, "mean_difference": -0.467, "mean_absolute_difference_as_percent_of_the_mean_size": 10.0, "mean_absolute_difference_in_changes_between_members_as_percent_of_their_mean_size": 13.7}, "optB88-vdW against rev-vdW-DF2": {"on_each_member's_sign": {"agree": 6, "disagree": 0}, "on_each_pair's_order": {"agree": 13, "disagree": 0, "too_close_to_tell": 2}, "mean_difference": -0.158, "mean_absolute_difference_as_percent_of_the_mean_size": 4.1, "mean_absolute_difference_in_changes_between_members_as_percent_of_their_mean_size": 45.3}, "BEEF-vdW against rev-vdW-DF2": {"on_each_member's_sign": {"agree": 6, "disagree": 0}, "on_each_pair's_order": {"agree": 12, "disagree": 0, "too_close_to_tell": 3}, "mean_difference": 0.46, "mean_absolute_difference_as_percent_of_the_mean_size": 9.9, "mean_absolute_difference_in_changes_between_members_as_percent_of_their_mean_size": 30.6}}}, {"quantity": "the change of work function, in eV", "methods_and_checks": ["Plane-wave PAW DFT in VASP 6.6.1, at 0 K with no vibrations. rev-vdW-DF2 relaxed the structures, and r²SCAN+rVV10, optB88-vdW and BEEF-vdW are single points on those. These calculations missed our marks against measured monolayers, as their changes of work function are off by 69 to 87%, mostly too negative, and their energies are unchecked. A second, harder search of 55 random layers found a packing over 0.1 eV lower for 3 of them, by up to 0.3 eV (16%). It moved their changes of work function, which depend strongly on the packing, by about 0.14 eV (12%) on average, and by up to 1.6 eV."], "members": [{"member": "R = butyl", "rev-vdW-DF2": -0.91, "r²SCAN+rVV10": -1.02, "optB88-vdW": -0.87, "BEEF-vdW": -0.82}, {"member": "R = phenyl", "rev-vdW-DF2": -0.83, "r²SCAN+rVV10": -0.94, "optB88-vdW": -0.79, "BEEF-vdW": -0.73}, {"member": "R = octyl", "rev-vdW-DF2": -1.01, "r²SCAN+rVV10": -1.14, "optB88-vdW": -0.97, "BEEF-vdW": -0.93}, {"member": "R = 1H,1H,2H,2H-perfluorodecyl", "rev-vdW-DF2": 0.82, "r²SCAN+rVV10": 0.72, "optB88-vdW": 0.87, "BEEF-vdW": 0.93}, {"member": "R = dodecyl", "rev-vdW-DF2": -1.01, "r²SCAN+rVV10": -1.14, "optB88-vdW": -0.97, "BEEF-vdW": -0.93}, {"member": "R = octadecyl", "rev-vdW-DF2": -1.0, "r²SCAN+rVV10": -1.12, "optB88-vdW": -0.96, "BEEF-vdW": -0.91}], "agreement": {"margin": 0.3, "all methods": {"on_each_member's_sign": {"agree": 6, "disagree": 0}, "on_each_pair's_order": {"agree": 5, "disagree": 0, "too_close_to_tell": 10}}, "r²SCAN+rVV10 against rev-vdW-DF2": {"on_each_member's_sign": {"agree": 6, "disagree": 0}, "on_each_pair's_order": {"agree": 5, "disagree": 0, "too_close_to_tell": 10}, "mean_difference": -0.117, "mean_absolute_difference_as_percent_of_the_mean_size": 12.5, "mean_absolute_difference_in_changes_between_members_as_percent_of_their_mean_size": 2.2}, "optB88-vdW against rev-vdW-DF2": {"on_each_member's_sign": {"agree": 6, "disagree": 0}, "on_each_pair's_order": {"agree": 5, "disagree": 0, "too_close_to_tell": 10}, "mean_difference": 0.0417, "mean_absolute_difference_as_percent_of_the_mean_size": 4.5, "mean_absolute_difference_in_changes_between_members_as_percent_of_their_mean_size": 0.5}, "BEEF-vdW against rev-vdW-DF2": {"on_each_member's_sign": {"agree": 6, "disagree": 0}, "on_each_pair's_order": {"agree": 5, "disagree": 0, "too_close_to_tell": 10}, "mean_difference": 0.0917, "mean_absolute_difference_as_percent_of_the_mean_size": 9.9, "mean_absolute_difference_in_changes_between_members_as_percent_of_their_mean_size": 2.1}}}]}